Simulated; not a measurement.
{"series": "3 layers of InSe, stacked as AbbA BccB CaaC", "what_changes": "the vertical field", "about": "These values are gathered from the members' own records, and the series may have further members that aren't given here. A pair of members is compared in the methods that have both. The methods disagree on it if two put it in opposite orders, each by more than any stated margin, and it's otherwise too close to tell if one is within that margin. Signs are counted likewise. A percentage is null where the mean size is within the margin. Agreement between methods doesn't show that they're right.", "quantities": [{"quantity": "the gap in the stack, in eV", "methods_and_checks": ["Plane-wave PAW DFT in VASP, for free-standing layers with static nuclei, each in its method's own structure. Any values in HSE06 or the RPA are instead single points on the r²SCAN+rVV10 structures. Each layer's type of structure is assumed, and it may never have been made in that form. A stacking's letters are its planes' sites from the bottom, with capitals for the anions and a space between layers. A step is the electrostatic potential in the vacuum above less that below. The response to a field wasn't checked against measurements. The atoms are held."], "members": [{"member": "−2 V/nm", "r²SCAN+rVV10": 1.161, "rev-vdW-DF2": 0.659, "LDA": 0.757, "HSE06": 1.481}, {"member": "−1 V/nm", "r²SCAN+rVV10": 1.258, "rev-vdW-DF2": 0.701, "LDA": 0.793}, {"member": "−0.4 V/nm", "r²SCAN+rVV10": 1.29, "rev-vdW-DF2": 0.715, "LDA": 0.805}, {"member": "0 V/nm", "r²SCAN+rVV10": 1.297, "rev-vdW-DF2": 0.719, "LDA": 0.808, "HSE06": 1.632}, {"member": "+0.4 V/nm", "r²SCAN+rVV10": 1.294, "rev-vdW-DF2": 0.719, "LDA": 0.808}, {"member": "+1 V/nm", "r²SCAN+rVV10": 1.269, "rev-vdW-DF2": 0.71, "LDA": 0.801}, {"member": "+2 V/nm", "r²SCAN+rVV10": 1.179, "rev-vdW-DF2": 0.676, "LDA": 0.772, "HSE06": 1.501}], "agreement": {"margin": 0.003, "all methods": {"on_each_member's_sign": {"agree": 7, "disagree": 0}, "on_each_pair's_order": {"agree": 18, "disagree": 0, "too_close_to_tell": 3}}, "rev-vdW-DF2 against r²SCAN+rVV10": {"on_each_member's_sign": {"agree": 7, "disagree": 0}, "on_each_pair's_order": {"agree": 20, "disagree": 0, "too_close_to_tell": 1}, "mean_difference": -0.55, "mean_absolute_difference_as_percent_of_the_mean_size": 44.0, "mean_absolute_difference_in_changes_between_members_as_percent_of_their_mean_size": 58.2}, "LDA against r²SCAN+rVV10": {"on_each_member's_sign": {"agree": 7, "disagree": 0}, "on_each_pair's_order": {"agree": 18, "disagree": 0, "too_close_to_tell": 3}, "mean_difference": -0.458, "mean_absolute_difference_as_percent_of_the_mean_size": 36.6, "mean_absolute_difference_in_changes_between_members_as_percent_of_their_mean_size": 64.6}, "HSE06 against r²SCAN+rVV10": {"on_each_member's_sign": {"agree": 3, "disagree": 0}, "on_each_pair's_order": {"agree": 3, "disagree": 0}, "mean_difference": 0.326, "mean_absolute_difference_as_percent_of_the_mean_size": 26.9, "mean_absolute_difference_in_changes_between_members_as_percent_of_their_mean_size": 11.0}}}]}